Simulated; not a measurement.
{"material": "Im-3m Cs(110) on F-43m BP(110)", "family": "metals on semiconductors and insulators", "design": {"substrate": "BP", "film": "Cs", "fit": 1}, "method": "One abrupt interface between two stoichiometric slabs in vacuum, at 0 K, with the film strained to the substrate. Indices are on the axes of each space group's standard setting. Each crystal was relaxed beforehand in r²SCAN+rVV10 in VASP. The learned potential PET-MAD ranked its faces and endings, and with D3 chose the arrangement, and but for magnetic metals and some other magnets set the film's thinning and inner displacements and each slab's far face, which DFT holds as they are. r²SCAN+rVV10 in our DFT code (PAW, 480 eV, dipole correction) relaxed up to 6 Å on each side of the interface, and the same atoms of each slab alone, for up to three pairs of endings. The values are those of the pair with the highest work of separation less the cost of its two cuts, which is the potential's less what the bare slabs gain in DFT. Band edges are those of the unstrained bulk crystals in HSE06, plus any spin–orbit shift from r²SCAN in VASP, lined up by the atoms' potentials in each slab's middle, and followed to the interface along any field there.", "check_against_measurements": {"summary": "The barriers were compared with published measurements on 249 pairs, whatever face was measured and with a pair's two barriers related by its measured gap, and were 0.45 eV off for electrons and 0.53 for holes (root mean square), with the largest misses on wide gaps. Their differences between two substrates under one metal beat predicting none, though for electrons only narrowly without the gaps of over 5 eV, but those between two metals on one substrate didn't: they were 0.44 eV off against 0.38, though 70% of those measured at 0.2 eV or more had the right sign. The works were compared with those of 62 pairs, mostly from liquid drops on ceramics or glass and then raised by 28% (the median by which the solid metals' calculated surface energies exceed their liquids' measured surface tensions), and were 0.76 J/m² too high on average, most of all on nitrides, SiC and diamond, and their differences were worse than predicting none (1.04 against 0.54 J/m²). The dipole is unchecked. Where two metals' barriers were calculated to differ by 0.65 eV or more, the measured difference was typically a third of that, so a ranking of metals is the calculation's, and may not hold in real contacts. The 25 electron barriers that were calculated at 0.6 eV or less, with 1.5 eV or more for holes, were 0.5 eV too low on average. About a fifth of the library was added after this comparison: most of its magnets, ordered alloys and semimetals, every crystal of over 24 atoms, and those with Pr, Nd or a noble gas. Eleven electron barriers with those metals, seven of them Cr's, were then 0.77 eV off, or 0.43 without Cr on BN, which was 2.2 eV too low. Three more were stopped unfinished.", "properties": {"electron barrier": {"bar": "missed, with an error in a change of substrate of 0.63 eV, against a bar of 0.40 and 1.31 for predicting no change", "least_change_taken_as_resolved": "0.65 eV"}, "hole barrier": {"bar": "missed, with an error in a change of substrate of 0.80 eV, against a bar of 0.40 and 1.71 for predicting no change", "least_change_taken_as_resolved": "0.8 eV"}}, "failed": {"a barrier's change between two metals on one substrate": "an error of 0.44 eV, against a bar of 0.40 and 0.38 for predicting no change", "work of separation": "an error in a change of 1.04 J/m², against a bar of 0.45 and 0.54 for predicting no change"}}, "known_limit": "Against measurements of liquid metals on crystals with a gap, this method's works of separation did worse than predicting no change. They are those of ideal, clean faces, and can be many times the measured ones, above all on diamond, SiC and nitrides. Our DFT code often warns that a k-mesh, which is shifted off Γ, lacks the crystal's symmetry. For 107 bulk crystals with that warning, the HSE06 gaps were within 0.1 eV of VASP's. Its effect on the slabs is untested.", "warnings": ["Nothing tests how far the two crystals would react in time, or whether this interface could be grown. Other faces, endings or oxygen contents can give very different values."], "caution": "Some of these results are doubtful; see the notes after them.", "substrate": {"formula": "BP", "space_group": "F-43m", "lattice_lengths_A": [4.527, 4.527, 4.527], "face": "(110)", "cells_in_the_ending": 1, "outer_planes_before_relaxing": "BP, BP at 1.6 Å", "on_the_relaxed_bare_face": "each element's outermost atom lies at a depth of 0.0 Å for P and 0.5 Å for B", "hse06_gap_eV": 1.95, "r2scan_rvv10_gap_without_spin_orbit_coupling_eV": 1.38, "spin_orbit_coupling_included": false, "bare_ionisation_energy_eV": 6.09, "bare_electron_affinity_eV": 4.14}, "film": {"formula": "Cs", "space_group": "Im-3m", "lattice_lengths_A": [6.161, 6.161, 6.161], "face": "(110)", "cells_in_the_ending": 1, "outer_planes_before_relaxing": "Cs, Cs at 4.4 Å", "note": "The lattice lengths are the unstrained crystal's, and the bare levels the strained film's.", "bare_work_function_eV": 2.09}, "fit": "1 cell of Cs(110) on 2 of BP(110), with [1-11] along [1-1-2], in 29.0 Å² and 59 atoms; the film is strained by +3.9% and +3.9% in the plane and −2.0% along its normal", "values": {"electron_barrier_eV": 0.62, "hole_barrier_eV": 1.33, "work_of_separation_J_per_m2": 0.91, "shortest_distance_across_A": 3.22, "interface_dipole_eV": -2.67}, "standard_errors": {}, "definitions": {"electron_barrier_eV": "The substrate's conduction edge less the Fermi level.", "hole_barrier_eV": "The Fermi level less the substrate's valence edge.", "work_of_separation_J_per_m2": "The energy to part the interface into two relaxed slabs, with the film still strained.", "shortest_distance_across_A": "The shortest distance between an atom of the substrate and one of the film.", "interface_dipole_eV": "How far joining raises the film's levels against the substrate's, from where a common vacuum level puts them."}, "search": ["the learned potential PET-MAD, with D3's dispersion, relaxed 32 placings, and has a work of separation of 0.98 J/m² for this one", "BP ends, before relaxing and in one cell of its face, in BP, BP at 1.6 Å"], "other_endings": [], "bonding": "shortest distance across 3.22 Å (Cs–B, the film's atom first); contacts within 1.17 times their covalent radii and 0.7 Å of both atoms' shortest: Cs–B 3.5 per nm² at 3.22 Å, Cs–P 13.8 per nm² at 3.59–3.72 Å", "structure": {"cell_A": [[3.201, 4.527, 0.0], [-3.201, 4.527, 0.0], [0.0, 0.0, 46.08]], "symbols": "B P B P B P B P B P B P B P B P B P B P B P B P B P B P B P B P B P B P B P B P B P B P B P B P B P B P B P B P Cs Cs Cs", "substrate_atoms": 56, "positions_from_the_learned_potential_A": [[-1.6, 6.56, 7.47], [0.0, 1.09, 7.0], [0.0, 0.0, 8.72], [1.6, 3.43, 8.74], [-1.6, 6.79, 10.35], [0.0, 1.13, 10.34], [0.0, 0.0, 11.94], [1.6, 3.4, 11.94], [1.6, 2.26, 13.55], [0.0, 1.13, 13.55], [0.0, 0.0, 15.15], [1.6, 3.4, 15.15], [1.6, 2.26, 16.75], [0.0, 1.13, 16.75], [0.0, 0.0, 18.35], [1.6, 3.4, 18.35], [1.6, 2.26, 19.95], [0.0, 1.13, 19.95], [0.0, 0.0, 21.55], [1.6, 3.4, 21.55], [1.6, 2.26, 23.15], [-0.0, 1.14, 23.14], [-0.0, 9.05, 24.73], [1.6, 3.4, 24.75], [1.6, 2.27, 26.36], [-0.0, 1.16, 26.34], [-0.0, 8.82, 27.6], [1.6, 3.38, 28.07], [1.6, 6.56, 7.47], [0.0, 5.61, 7.0], [0.0, 4.53, 8.72], [-1.6, 3.43, 8.74], [1.6, 6.79, 10.35], [0.0, 5.66, 10.34], [0.0, 4.53, 11.94], [-1.6, 3.4, 11.94], [1.6, 6.79, 13.55], [-0.0, 5.66, 13.55], [0.0, 4.53, 15.15], [-1.6, 3.4, 15.15], [-1.6, 2.26, 16.75], [-0.0, 5.66, 16.75], [0.0, 4.53, 18.35], [-1.6, 3.4, 18.35], [1.6, 6.79, 19.95], [-0.0, 5.66, 19.95], [0.0, 4.53, 21.55], [-1.6, 3.4, 21.55], [1.6, 6.79, 23.15], [-0.0, 5.66, 23.14], [-0.0, 4.53, 24.73], [-1.6, 3.4, 24.75], [1.59, 6.79, 26.36], [-0.0, 5.69, 26.35], [-0.0, 4.32, 27.64], [-1.6, 3.38, 28.07], [-0.03, 2.39, 39.08], [-0.03, 6.92, 34.82], [-0.01, 1.28, 30.51]], "relaxed_positions_A": [[-1.6, 6.56, 7.47], [0.0, 1.09, 7.0], [0.0, 0.0, 8.72], [1.6, 3.43, 8.74], [-1.6, 6.79, 10.35], [0.0, 1.13, 10.34], [0.0, 0.0, 11.94], [1.6, 3.4, 11.94], [1.6, 2.26, 13.55], [0.0, 1.13, 13.55], [0.0, 0.0, 15.15], [1.6, 3.4, 15.15], [1.6, 2.26, 16.75], [0.0, 1.13, 16.75], [0.0, 0.0, 18.35], [1.6, 3.4, 18.35], [1.6, 2.26, 19.95], [0.0, 1.13, 19.95], [0.0, 0.0, 21.55], [1.6, 3.4, 21.55], [1.6, 2.27, 23.15], [-0.0, 1.14, 23.14], [-0.0, 9.05, 24.73], [1.6, 3.39, 24.77], [1.6, 2.25, 26.37], [-0.0, 1.13, 26.35], [-0.0, 8.78, 27.62], [1.6, 3.35, 28.11], [1.6, 6.56, 7.47], [0.0, 5.61, 7.0], [0.0, 4.53, 8.72], [-1.6, 3.43, 8.74], [1.6, 6.79, 10.35], [0.0, 5.66, 10.34], [0.0, 4.53, 11.94], [-1.6, 3.4, 11.94], [1.6, 6.79, 13.55], [0.0, 5.66, 13.55], [0.0, 4.53, 15.15], [-1.6, 3.4, 15.15], [-1.6, 2.26, 16.75], [0.0, 5.66, 16.75], [0.0, 4.53, 18.35], [-1.6, 3.4, 18.35], [1.6, 6.79, 19.95], [0.0, 5.66, 19.95], [0.0, 4.53, 21.55], [-1.6, 3.4, 21.55], [1.6, 6.79, 23.15], [-0.0, 5.66, 23.15], [-0.0, 4.53, 24.74], [-1.6, 3.39, 24.77], [1.6, 6.78, 26.37], [-0.0, 5.67, 26.36], [-0.0, 4.28, 27.66], [-1.6, 3.35, 28.11], [-0.03, 2.32, 39.09], [-0.03, 6.85, 34.83], [-0.01, 1.19, 30.49]], "largest_force_eV_per_A": 0.015}, "notes_on_the_results": {"warnings": ["The slab of BP carries a field, by which its levels are put 0.22 eV lower at the interface than in its middle. The values are less sure for that.", "Alone, the slab of BP has states deep in its gap, as a face that isn't fully reconstructed does. Its bare levels, the dipole and the work may therefore be far from a real surface's, and so may the line-up where the crystals hardly bond."]}, "run_times": ["structure search with the learned potential PET-MAD and D3 (59 atoms): 170 s on 16 vCPUs (AMD EPYC).", "r²SCAN+rVV10 potentials and edges of a bulk crystal in our DFT code (2 atoms): 6 s on 16 vCPUs (Intel Xeon).", "HSE06 band edges of a bulk crystal in our DFT code (2 atoms): 7 s on 16 vCPUs (Intel Xeon).", "r²SCAN+rVV10 relaxation of a slab in our DFT code, 2 runs (3 to 59 atoms): 39 to 373 s each on 16 vCPUs (Intel Xeon).", "r²SCAN+rVV10 single point of a slab in our DFT code, 2 runs (3 to 59 atoms): 15 to 177 s each on 16 vCPUs (Intel Xeon).", "r²SCAN+rVV10 relaxation of a slab in our DFT code (56 atoms): 70 s on 16 vCPUs (Intel Xeon).", "r²SCAN+rVV10 single point of a slab in our DFT code (56 atoms): 70 s on 16 vCPUs (Intel Xeon)."]}